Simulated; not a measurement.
{"series": "Ordered monolayers: R = dodecyl; bare rutile TiO₂(110); 2.61 molecules per nm²", "what_changes": "the head", "about": "These values are gathered from the members' own records, and the series may have further members that aren't given here. A pair of members is compared in the methods that have both. The methods disagree on it if two put it in opposite orders, each by more than any stated margin, and it's otherwise too close to tell if one is within that margin. Signs are counted likewise. A percentage is null where the mean size is within the margin. Agreement between methods doesn't show that they're right.", "quantities": [{"quantity": "the energy of the equation, per molecule, in eV", "methods_and_checks": ["Plane-wave PAW DFT in VASP 6.6.1, at 0 K with no vibrations. rev-vdW-DF2 relaxed the structures, and r²SCAN+rVV10, optB88-vdW and BEEF-vdW are single points on those. These calculations missed our marks against measured monolayers, as their changes of work function are off by 69 to 87%, mostly too negative, and their energies are unchecked. A second, harder search of 55 random layers found a packing over 0.1 eV lower for 3 of them, by up to 0.3 eV (16%). It moved their changes of work function, which depend strongly on the packing, by about 0.14 eV (12%) on average, and by up to 1.6 eV."], "members": [{"member": "R–COOH → RCOO* + H*", "rev-vdW-DF2": -2.58, "r²SCAN+rVV10": -2.82, "optB88-vdW": -3.08, "BEEF-vdW": -2.0}, {"member": "R–NH₂ → RNH₂*", "rev-vdW-DF2": -2.28, "r²SCAN+rVV10": -2.43, "optB88-vdW": -2.78, "BEEF-vdW": -1.75}, {"member": "R–OH → RO* + H*", "rev-vdW-DF2": -2.02, "r²SCAN+rVV10": -2.18, "optB88-vdW": -2.51, "BEEF-vdW": -1.53}, {"member": "R–PO(OH)₂ → RPO₃H* + H*", "rev-vdW-DF2": -3.48, "r²SCAN+rVV10": -3.78, "optB88-vdW": -4.03, "BEEF-vdW": -2.69}, {"member": "R–SH → RS* + H*", "rev-vdW-DF2": -1.78, "r²SCAN+rVV10": -1.92, "optB88-vdW": -2.25, "BEEF-vdW": -1.18}, {"member": "R–SO₃H → RSO₃* + H*", "rev-vdW-DF2": -3.03, "r²SCAN+rVV10": -3.32, "optB88-vdW": -3.58, "BEEF-vdW": -2.4}], "agreement": {"margin": 0.1, "all methods": {"on_each_member's_sign": {"agree": 6, "disagree": 0}, "on_each_pair's_order": {"agree": 15, "disagree": 0}}, "r²SCAN+rVV10 against rev-vdW-DF2": {"on_each_member's_sign": {"agree": 6, "disagree": 0}, "on_each_pair's_order": {"agree": 15, "disagree": 0}, "mean_difference": -0.213, "mean_absolute_difference_as_percent_of_the_mean_size": 8.4, "mean_absolute_difference_in_changes_between_members_as_percent_of_their_mean_size": 11.0}, "optB88-vdW against rev-vdW-DF2": {"on_each_member's_sign": {"agree": 6, "disagree": 0}, "on_each_pair's_order": {"agree": 15, "disagree": 0}, "mean_difference": -0.51, "mean_absolute_difference_as_percent_of_the_mean_size": 20.2, "mean_absolute_difference_in_changes_between_members_as_percent_of_their_mean_size": 4.9}, "BEEF-vdW against rev-vdW-DF2": {"on_each_member's_sign": {"agree": 6, "disagree": 0}, "on_each_pair's_order": {"agree": 15, "disagree": 0}, "mean_difference": 0.603, "mean_absolute_difference_as_percent_of_the_mean_size": 23.9, "mean_absolute_difference_in_changes_between_members_as_percent_of_their_mean_size": 15.4}}}, {"quantity": "the change of work function, in eV", "methods_and_checks": ["Plane-wave PAW DFT in VASP 6.6.1, at 0 K with no vibrations. rev-vdW-DF2 relaxed the structures, and r²SCAN+rVV10, optB88-vdW and BEEF-vdW are single points on those. These calculations missed our marks against measured monolayers, as their changes of work function are off by 69 to 87%, mostly too negative, and their energies are unchecked. A second, harder search of 55 random layers found a packing over 0.1 eV lower for 3 of them, by up to 0.3 eV (16%). It moved their changes of work function, which depend strongly on the packing, by about 0.14 eV (12%) on average, and by up to 1.6 eV."], "members": [{"member": "R–COOH → RCOO* + H*", "rev-vdW-DF2": -1.47, "r²SCAN+rVV10": -1.5, "optB88-vdW": -1.46, "BEEF-vdW": -1.38}, {"member": "R–NH₂ → RNH₂*", "rev-vdW-DF2": -1.86, "r²SCAN+rVV10": -1.9, "optB88-vdW": -1.87, "BEEF-vdW": -1.84}, {"member": "R–OH → RO* + H*", "rev-vdW-DF2": -1.29, "r²SCAN+rVV10": -1.28, "optB88-vdW": -1.28, "BEEF-vdW": -1.22}, {"member": "R–PO(OH)₂ → RPO₃H* + H*", "rev-vdW-DF2": -1.17, "r²SCAN+rVV10": -1.17, "optB88-vdW": -1.17, "BEEF-vdW": -1.09}, {"member": "R–SH → RS* + H*", "rev-vdW-DF2": -0.75, "r²SCAN+rVV10": -0.7, "optB88-vdW": -0.75, "BEEF-vdW": -0.68}, {"member": "R–SO₃H → RSO₃* + H*", "rev-vdW-DF2": -0.69, "r²SCAN+rVV10": -0.68, "optB88-vdW": -0.69, "BEEF-vdW": -0.6}], "agreement": {"margin": 0.3, "all methods": {"on_each_member's_sign": {"agree": 6, "disagree": 0}, "on_each_pair's_order": {"agree": 11, "disagree": 0, "too_close_to_tell": 4}}, "r²SCAN+rVV10 against rev-vdW-DF2": {"on_each_member's_sign": {"agree": 6, "disagree": 0}, "on_each_pair's_order": {"agree": 11, "disagree": 0, "too_close_to_tell": 4}, "mean_difference": 0.0, "mean_absolute_difference_as_percent_of_the_mean_size": 1.9, "mean_absolute_difference_in_changes_between_members_as_percent_of_their_mean_size": 7.1}, "optB88-vdW against rev-vdW-DF2": {"on_each_member's_sign": {"agree": 6, "disagree": 0}, "on_each_pair's_order": {"agree": 11, "disagree": 0, "too_close_to_tell": 4}, "mean_difference": 0.00167, "mean_absolute_difference_as_percent_of_the_mean_size": 0.4, "mean_absolute_difference_in_changes_between_members_as_percent_of_their_mean_size": 1.6}, "BEEF-vdW against rev-vdW-DF2": {"on_each_member's_sign": {"agree": 6, "disagree": 0}, "on_each_pair's_order": {"agree": 11, "disagree": 0, "too_close_to_tell": 4}, "mean_difference": 0.07, "mean_absolute_difference_as_percent_of_the_mean_size": 5.8, "mean_absolute_difference_in_changes_between_members_as_percent_of_their_mean_size": 5.2}}}]}